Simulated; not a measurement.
{"material": "Cmce Ba₅Sb₄(100) on F-43m ScNiBi(100)", "family": "junctions of semiconductors and insulators", "design": {"substrate": "ScNiBi", "film": "Ba5Sb4", "fit": 1}, "method": "One abrupt interface between two stoichiometric slabs in vacuum, at 0 K, with the film strained to the substrate. Indices are on the axes of each space group's standard setting. Each crystal was relaxed beforehand in r²SCAN+rVV10 in VASP. The learned potential PET-MAD ranked its faces and endings, and with D3 chose the arrangement, and but for magnetic metals and some other magnets set the film's thinning and inner displacements and each slab's far face, which DFT holds as they are. r²SCAN+rVV10 in our DFT code (PAW, 480 eV, dipole correction) relaxed up to 6 Å on each side of the interface, and the same atoms of each slab alone, for up to three pairs of endings. The values are those of the pair with the highest work of separation less the cost of its two cuts, which is the potential's less what the bare slabs gain in DFT. Band edges are those of the unstrained bulk crystals in HSE06, plus any spin–orbit shift from r²SCAN in VASP, lined up by the atoms' potentials in each slab's middle, and followed to the interface along any field there.", "check_against_measurements": {"summary": "The valence offsets were compared with published measurements on 103 pairs, whatever face was measured, and the conduction offsets on 40, many of them derived from measured gaps. They were 0.91 and 0.93 eV off (root mean square). Half of the valence offsets were within 0.38 eV, but 19 missed by over 1 eV, and the worst by 3.9 eV. Sorted afterwards, those with a face that is said to be made neutral by a partly filled plane, or with a warning of a field, did no better than predicting no change, and those with a gap of over 6 eV were about 1.2 eV off. The work and the dipole are unchecked. About a fifth of the library was added after this comparison: most of its magnets, ordered alloys and semimetals, every crystal of over 24 atoms, and those with Pr, Nd or a noble gas.", "properties": {"valence offset": {"bar": "missed, with a mean error in a change of 0.92 eV, against a bar of 0.35 and 1.76 for predicting no change", "least_change_taken_as_resolved": "0.95 eV"}, "conduction offset": {"bar": "missed, with a mean error in a change of 0.70 eV, against a bar of 0.35 and 1.42 for predicting no change", "least_change_taken_as_resolved": "0.95 eV"}}}, "known_limit": "Our DFT code often warns that a k-mesh, which is shifted off Γ, lacks the crystal's symmetry. For 107 bulk crystals with that warning, the HSE06 gaps were within 0.1 eV of VASP's. Its effect on the slabs is untested.", "warnings": ["Spin–orbit coupling may close or invert ScNiBi's gap, which these edges don't allow for, so they may be out by a few tenths of an eV.", "Nothing tests how far the two crystals would react in time, or whether this interface could be grown. Other faces, endings or oxygen contents can give very different values."], "caution": "Some of these results are doubtful; see the notes after them.", "substrate": {"formula": "ScNiBi", "space_group": "F-43m", "lattice_lengths_A": [6.195, 6.195, 6.195], "face": "(100)", "cells_in_the_ending": 2, "outer_planes_before_relaxing": "Ni, Sc₂Bi₂ at 1.5 Å", "on_the_relaxed_bare_face": "each element's outermost atom lies at a depth of 0.0 Å for Ni, 1.0 Å for Bi and 1.3 Å for Sc", "hse06_gap_eV": 0.2, "r2scan_rvv10_gap_without_spin_orbit_coupling_eV": 0.26, "spin_orbit_coupling_included": true, "bare_ionisation_energy_eV": 3.69, "bare_electron_affinity_eV": 3.49}, "film": {"formula": "Ba5Sb4", "space_group": "Cmce", "lattice_lengths_A": [17.812, 9.064, 9.107], "face": "(100)", "cells_in_the_ending": 1, "outer_planes_before_relaxing": "Sb₂, Ba₄ at 0.9 Å", "on_the_relaxed_bare_face": "each element's outermost atom lies at a depth of 0.0 Å for Sb and 0.9 Å for Ba", "note": "The lattice lengths are the unstrained crystal's, and the bare levels the strained film's.", "hse06_gap_eV": 0.71, "r2scan_rvv10_gap_without_spin_orbit_coupling_eV": 0.46, "spin_orbit_coupling_included": true, "bare_ionisation_energy_eV": 4.5, "bare_electron_affinity_eV": 3.79}, "fit": "1 cell of Ba₅Sb₄(100) on 4 of ScNiBi(100), with [010] along [01-1], in 76.8 Å² and 150 atoms; the film is strained by −3.3% and −3.8% in the plane and +2.4% along its normal", "values": {"valence_offset_eV": -0.41, "conduction_offset_eV": 0.1, "work_of_separation_J_per_m2": 1.4, "shortest_distance_across_A": 2.55, "interface_dipole_eV": 0.4, "alignment": "between types I and II, as the two conduction edges are nearly level"}, "standard_errors": {}, "definitions": {"valence_offset_eV": "The film's valence edge less the substrate's.", "conduction_offset_eV": "The film's conduction edge less the substrate's.", "work_of_separation_J_per_m2": "The energy to part the interface into two relaxed slabs, with the film still strained.", "shortest_distance_across_A": "The shortest distance between an atom of the substrate and one of the film.", "interface_dipole_eV": "How far joining raises the film's levels against the substrate's, from where a common vacuum level puts them."}, "search": ["the learned potential PET-MAD, with D3's dispersion, relaxed 32 placings, and has a work of separation of 1.43 J/m² for this one", "ScNiBi(100) is made neutral by a partly filled outer plane, and ends, before relaxing and in 2 cells of its face, in Ni, Sc₂Bi₂ at 1.5 Å", "Ba₅Sb₄ ends, before relaxing and in one cell of its face, in Sb₂, Ba₄ at 0.9 Å"], "other_endings": [], "bonding": "shortest distance across 2.55 Å (Sb–Ni, the film's atom first); contacts within 1.17 times their covalent radii and 0.7 Å of both atoms' shortest: Sb–Ni 2.6 per nm² at 2.55 Å, Sb–Sc 2.6 per nm² at 2.95 Å, Ba–Ni 2.6 per nm² at 3.04–3.05 Å, Ba–Bi 2.6 per nm² at 3.59 Å, Ba–Sc 2.6 per nm² at 4.26 Å", "structure": {"cell_A": [[0.0, 8.761, 0.0], [-8.761, 0.0, 0.0], [0.0, 0.0, 64.0]], "symbols": "Ni Sc Bi Sc Bi Ni Ni Sc Bi Sc Bi Ni Ni Sc Bi Sc Bi Ni Ni Sc Bi Sc Bi Ni Ni Sc Bi Sc Bi Ni Ni Sc Bi Sc Bi Ni Ni Sc Bi Sc Bi Ni Ni Sc Bi Sc Bi Ni Ni Sc Bi Sc Bi Ni Ni Sc Bi Sc Bi Ni Ni Sc Bi Sc Bi Ni Ni Sc Bi Sc Bi Ni Ni Sc Bi Sc Bi Ni Ni Sc Bi Sc Bi Ni Ni Sc Bi Sc Bi Ni Ni Sc Bi Sc Bi Ni Sb Sb Ba Ba Ba Ba Ba Ba Sb Sb Sb Sb Ba Ba Ba Ba Sb Sb Sb Sb Ba Ba Ba Ba Ba Ba Sb Sb Sb Sb Ba Ba Ba Ba Sb Sb Sb Sb Ba Ba Ba Ba Ba Ba Sb Sb Sb Sb Ba Ba Ba Ba Sb Sb", "substrate_atoms": 96, "positions_from_the_learned_potential_A": [[-6.58, 4.38, 6.54], [-6.57, 2.29, 7.84], [-0.14, 4.39, 7.58], [-6.57, 6.49, 7.84], [-4.25, 4.39, 7.58], [-0.0, 2.19, 9.28], [-0.0, 6.58, 9.28], [-4.38, 4.38, 10.77], [-2.19, 2.19, 10.85], [-0.0, 4.38, 10.77], [-2.19, 6.57, 10.84], [-6.57, 4.38, 12.35], [-2.19, 4.38, 12.35], [-2.19, 6.57, 13.9], [-8.76, 4.38, 13.9], [-2.19, 2.19, 13.9], [-0.0, 8.76, 13.9], [0.0, 2.19, 15.45], [0.0, 6.57, 15.45], [-4.38, 4.38, 17.0], [-6.57, 6.57, 17.0], [0.0, 4.38, 17.0], [-6.57, 2.19, 17.0], [-6.57, 4.38, 18.55], [-2.19, 4.38, 18.55], [-6.57, 2.19, 20.1], [-0.0, 4.38, 20.1], [-6.57, 6.57, 20.1], [-4.38, 4.38, 20.1], [0.0, 2.19, 21.65], [-8.76, 6.57, 21.65], [-4.38, 4.38, 23.2], [-6.57, 6.57, 23.2], [0.0, 4.38, 23.2], [-6.57, 2.19, 23.2], [-6.57, 4.38, 24.74], [-2.19, 4.38, 24.74], [-2.19, 6.58, 26.33], [-0.0, 4.39, 26.25], [-2.19, 2.19, 26.29], [-8.76, 0.0, 26.28], [-8.76, 2.19, 27.78], [-0.0, 6.59, 27.83], [-8.76, 0.01, 29.43], [-6.57, 6.52, 29.48], [-0.04, 4.4, 29.27], [-6.56, 2.27, 29.37], [-2.15, 4.34, 30.71], [-2.2, 0.0, 6.54], [-2.19, 6.67, 7.84], [-4.52, 0.01, 7.58], [-2.19, 2.11, 7.84], [-8.63, 0.01, 7.58], [-4.38, 6.58, 9.28], [-4.38, 2.2, 9.28], [-0.0, 0.0, 10.77], [-6.57, 6.57, 10.85], [-4.38, 0.0, 10.77], [-6.57, 2.19, 10.84], [-2.19, 8.76, 12.35], [-6.57, 8.76, 12.35], [-6.57, 2.19, 13.9], [-4.38, 8.76, 13.9], [-6.57, 6.57, 13.9], [-4.38, 4.38, 13.9], [-4.38, 6.57, 15.45], [-4.38, 2.19, 15.45], [0.0, 0.0, 17.0], [-2.19, 2.19, 17.0], [-4.38, 0.0, 17.0], [-2.19, 6.57, 17.0], [-2.19, 0.0, 18.55], [-6.57, 0.0, 18.55], [-2.19, 6.57, 20.1], [-4.38, 8.76, 20.1], [-2.19, 2.19, 20.1], [-0.0, 8.76, 20.1], [-4.38, 6.57, 21.65], [-4.38, 2.19, 21.65], [0.0, 0.0, 23.2], [-2.19, 2.19, 23.2], [-4.38, 0.0, 23.2], [-2.19, 6.57, 23.2], [-2.19, 8.76, 24.74], [-6.57, 0.0, 24.74], [-6.57, 2.2, 26.29], [-4.38, 0.0, 26.26], [-6.57, 6.57, 26.33], [-4.38, 4.39, 26.28], [-4.39, 6.56, 27.83], [-4.38, 2.2, 27.78], [-4.38, 4.39, 29.43], [-2.18, 2.13, 29.36], [-4.42, 0.0, 29.27], [-2.19, 6.64, 29.48], [-6.53, 0.06, 30.71], [-4.12, 4.42, 57.46], [-8.51, 0.04, 57.46], [-1.3, 5.98, 56.52], [-2.57, 1.6, 56.52], [-6.95, 2.87, 56.52], [-5.68, 7.25, 56.53], [-4.13, 4.42, 53.86], [-8.51, 0.04, 53.86], [-0.75, 3.41, 53.94], [-7.5, 5.43, 53.94], [-5.14, 1.05, 53.94], [-3.12, 7.8, 53.94], [-7.05, 2.94, 51.26], [-5.58, 7.32, 51.26], [-1.2, 5.91, 51.26], [-2.67, 1.52, 51.26], [-4.13, 4.42, 50.27], [-8.51, 0.04, 50.27], [-4.13, 0.04, 48.45], [-8.51, 4.42, 48.45], [-1.2, 1.53, 47.47], [-2.67, 5.9, 47.47], [-7.05, 7.32, 47.47], [-5.58, 2.94, 47.47], [-4.13, 0.04, 44.8], [-8.51, 4.42, 44.8], [-0.76, 7.79, 44.8], [-7.5, 1.05, 44.8], [-5.14, 5.44, 44.8], [-3.12, 3.41, 44.8], [-7.05, 7.32, 42.14], [-5.58, 2.94, 42.14], [-1.2, 1.52, 42.14], [-2.67, 5.9, 42.14], [-4.13, 0.04, 41.15], [-8.51, 4.42, 41.15], [-4.13, 4.42, 39.33], [-8.51, 0.04, 39.33], [-1.2, 5.91, 38.35], [-2.67, 1.52, 38.35], [-7.05, 2.94, 38.35], [-5.58, 7.32, 38.35], [-4.13, 4.39, 35.79], [-8.51, 0.06, 35.79], [-0.76, 3.4, 35.64], [-7.49, 5.41, 35.66], [-5.14, 1.06, 35.64], [-3.11, 7.8, 35.66], [-7.08, 2.96, 32.91], [-5.67, 7.26, 33.16], [-1.26, 5.93, 33.13], [-2.72, 1.48, 32.89], [-4.15, 4.42, 32.32], [-8.53, 0.04, 32.32]], "relaxed_positions_A": [[-6.58, 4.38, 6.54], [-6.57, 2.29, 7.84], [-0.14, 4.39, 7.58], [-6.57, 6.49, 7.84], [-4.25, 4.39, 7.58], [-0.0, 2.19, 9.28], [-0.0, 6.58, 9.28], [-4.38, 4.38, 10.77], [-2.19, 2.19, 10.85], [-0.0, 4.38, 10.77], [-2.19, 6.57, 10.84], [-6.57, 4.38, 12.35], [-2.19, 4.38, 12.35], [-2.19, 6.57, 13.9], [-8.76, 4.38, 13.9], [-2.19, 2.19, 13.9], [0.0, 8.76, 13.9], [0.0, 2.19, 15.45], [0.0, 6.57, 15.45], [-4.38, 4.38, 17.0], [-6.57, 6.57, 17.0], [0.0, 4.38, 17.0], [-6.57, 2.19, 17.0], [-6.57, 4.38, 18.55], [-2.19, 4.38, 18.55], [-6.57, 2.19, 20.1], [0.0, 4.38, 20.1], [-6.57, 6.57, 20.1], [-4.38, 4.38, 20.1], [0.0, 2.19, 21.65], [-8.76, 6.57, 21.65], [-4.38, 4.38, 23.2], [-6.57, 6.57, 23.2], [0.0, 4.38, 23.2], [-6.57, 2.19, 23.2], [-6.57, 4.38, 24.74], [-2.19, 4.38, 24.74], [-2.19, 6.56, 26.33], [0.0, 4.39, 26.26], [-2.19, 2.2, 26.3], [-8.76, -0.0, 26.29], [-8.77, 2.19, 27.8], [-0.02, 6.57, 27.84], [-8.78, 0.01, 29.42], [-6.59, 6.51, 29.52], [-0.07, 4.38, 29.26], [-6.56, 2.29, 29.41], [-2.19, 4.33, 30.72], [-2.2, 0.0, 6.54], [-2.19, 6.67, 7.84], [-4.52, 0.01, 7.58], [-2.19, 2.11, 7.84], [-8.63, 0.01, 7.58], [-4.38, 6.58, 9.28], [-4.38, 2.2, 9.28], [-0.0, 0.0, 10.77], [-6.57, 6.57, 10.85], [-4.38, 0.0, 10.77], [-6.57, 2.19, 10.84], [-2.19, 8.76, 12.35], [-6.57, 8.76, 12.35], [-6.57, 2.19, 13.9], [-4.38, 8.76, 13.9], [-6.57, 6.57, 13.9], [-4.38, 4.38, 13.9], [-4.38, 6.57, 15.45], [-4.38, 2.19, 15.45], [0.0, 0.0, 17.0], [-2.19, 2.19, 17.0], [-4.38, 0.0, 17.0], [-2.19, 6.57, 17.0], [-2.19, 0.0, 18.55], [-6.57, 0.0, 18.55], [-2.19, 6.57, 20.1], [-4.38, 8.76, 20.1], [-2.19, 2.19, 20.1], [0.0, 8.76, 20.1], [-4.38, 6.57, 21.65], [-4.38, 2.19, 21.65], [0.0, 0.0, 23.2], [-2.19, 2.19, 23.2], [-4.38, 0.0, 23.2], [-2.19, 6.57, 23.2], [-2.19, 8.76, 24.74], [-6.57, 0.0, 24.74], [-6.57, 2.18, 26.3], [-4.38, -0.0, 26.26], [-6.58, 6.58, 26.33], [-4.38, 4.39, 26.29], [-4.4, 6.58, 27.84], [-4.39, 2.19, 27.8], [-4.4, 4.38, 29.42], [-2.18, 2.11, 29.41], [-4.45, 0.01, 29.26], [-2.21, 6.64, 29.51], [-6.58, 0.06, 30.72], [-4.13, 4.4, 57.48], [-8.52, 0.03, 57.49], [-1.31, 5.97, 56.55], [-2.58, 1.58, 56.55], [-6.96, 2.85, 56.55], [-5.69, 7.23, 56.56], [-4.14, 4.41, 53.89], [-8.52, 0.03, 53.89], [-0.76, 3.4, 53.97], [-7.51, 5.41, 53.97], [-5.15, 1.03, 53.97], [-3.13, 7.78, 53.97], [-7.06, 2.92, 51.29], [-5.59, 7.31, 51.29], [-1.21, 5.89, 51.29], [-2.68, 1.51, 51.29], [-4.14, 4.41, 50.3], [-8.52, 0.02, 50.3], [-4.14, 0.02, 48.48], [-8.52, 4.41, 48.48], [-1.21, 1.51, 47.5], [-2.68, 5.89, 47.5], [-7.06, 7.3, 47.5], [-5.59, 2.92, 47.5], [-4.14, 0.03, 44.83], [-8.52, 4.41, 44.83], [-0.77, 7.78, 44.83], [-7.51, 1.04, 44.83], [-5.15, 5.42, 44.83], [-3.13, 3.4, 44.83], [-7.06, 7.31, 42.16], [-5.59, 2.93, 42.16], [-1.21, 1.51, 42.16], [-2.68, 5.89, 42.16], [-4.14, 0.03, 41.18], [-8.52, 4.41, 41.18], [-4.14, 4.41, 39.36], [-8.52, 0.03, 39.36], [-1.21, 5.89, 38.38], [-2.68, 1.51, 38.38], [-7.06, 2.92, 38.38], [-5.59, 7.31, 38.38], [-4.14, 4.37, 35.79], [-8.53, 0.06, 35.79], [-0.77, 3.4, 35.69], [-7.5, 5.41, 35.7], [-5.15, 1.03, 35.69], [-3.12, 7.78, 35.7], [-7.12, 2.98, 32.9], [-5.68, 7.25, 33.15], [-1.29, 5.94, 33.15], [-2.74, 1.44, 32.89], [-4.14, 4.38, 32.36], [-8.53, 0.05, 32.36]], "largest_force_eV_per_A": 0.018}, "notes_on_the_results": {"warnings": ["ScNiBi's bare levels, and so the dipole, are those of its partly filled plane, and may be far from a real surface's. So may the line-up, where the crystals hardly bond.", "The joined cell has next to no gap in r²SCAN, so the offsets depend on how the states there are filled."]}, "run_times": ["structure search with the learned potential PET-MAD and D3 (150 atoms): 274 s on 16 vCPUs (Intel Xeon).", "r²SCAN+rVV10 potentials and edges of a bulk crystal in our DFT code, 2 runs (3 to 18 atoms): 10 to 13 s each on 16 vCPUs (AMD EPYC).", "HSE06 band edges of a bulk crystal in our DFT code, 2 runs (3 to 18 atoms): 7 to 25 s each on 16 vCPUs (AMD EPYC).", "r²SCAN+rVV10 relaxation of a slab in our DFT code, 3 runs (54 to 150 atoms): 56 to 536 s each on 16 vCPUs (AMD EPYC, Intel Xeon).", "r²SCAN+rVV10 single point of a slab in our DFT code (150 atoms): 321 s on 60 vCPUs (Intel Xeon).", "r²SCAN+rVV10 single point of a slab in our DFT code, 2 runs (54 to 96 atoms): 94 to 179 s each on 16 vCPUs (AMD EPYC, Intel Xeon)."]}